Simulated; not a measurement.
{"property": "nucleation of a metal on a surface: a small cluster, flat against heaped", "metal": "Pt", "atoms": 2, "substrate": "bare TiN(111), ending in Ti", "series": ["Pt clusters on bare TiN(111), ending in Ti, by the number of atoms", "Clusters of 2 atoms on bare TiN(111), ending in Ti, by the metal", "Clusters of 2 Pt atoms, by the substrate"], "slab": "The slab was cut from the bulk crystal, with 7 atomic layers, of which 4 are Ti. The lowest 3 are held at the bulk's places. A held layer of O covers its back. Its cell has 96 atoms. This slab's lowest state is magnetic in r²SCAN+rVV10, and more weakly so in RPBE, which wasn't checked against a measurement.", "method": "Plane-wave PAW DFT, with a dipole correction, a 3×3 k-mesh and 0.15 eV of Gaussian smearing, from which the energies are extrapolated to none. PBEsol (cutoff 510 eV) chose the structures. r²SCAN+rVV10 (570 eV) and RPBE (510 eV) relaxed those again wherever they give a value, with no wider search. All are on r²SCAN+rVV10's lattice. In the DFT code each final energy had a search for lower electronic states with collinear spins, which doesn't try every magnetic order. There is no spin–orbit, zero-point or thermal term, and no vibrations were calculated. The free atom is in each method's lowest state, which needn't be the real atom's.", "search": "The learned potentials PET-MAD-S v1.6.0 and PET-OMat-S v1.0.0 (with D3) and a third one relaxed 350 random, grown and altered starts, and any that split or came within 4.3 Å of its periodic image was dropped. PBEsol at 450 eV on a 2×2 k-mesh shifted off Γ began to relax 9 of their low structures, and went on with 5, of which 2 had the full settings. A potential also chose some of the relaxations' steps, but every structure here ends on DFT's own forces (at most 0.06 eV/Å, or 0.08 in the other relaxed methods).", "definitions": "A cluster is heaped if an atom sits on top of others, or stands over 1.2 Å above one and clearly further from the slab, so an upright one counts. Any other is called flat, and can be tilted, puckered or even three-dimensional. Either may be a saddle. One under which a bond of the slab has parted counts apart, as reacted. Reactions, alloying and defects weren't searched for. But for their difference, the energies are of the lower of flat and heaped, and a positive binding is a gain.", "known_errors": "This method missed our own marks against measurements. In r²SCAN+rVV10, dimers' binding on metals had a median error of 47% (0.09 eV; always guessing the measured median gives 34%), too strong in 6 of 14, with the right sign in 10 of 11 changes over 0.1 eV. Lone atoms' binding, nearly all on metals, had a median error of 26% (0.53 eV; always guessing the measured median gives 15%), too strong in 21 of 26, with the right sign in 48 of 62 changes over 0.1 eV. Whether the flat cluster of six is the lower gave the observed wetting in 50 of 59 pairs, and wrongly said 'wets' in 9 and 'does not wet' in 0, while guessing that metals alone are wetted gets 50. No nitride, silica or passivated face was among these. A search of twice the effort from another seed, on 25 random pairs of this sort, ended over 0.1 eV lower for 8 of 129 structures and as much higher for 1 (by at most 1.2 eV, or 11% of that one's binding against free atoms). It found 6 forms that the first hadn't, and missed 3. With a denser mesh (and a metal one layer thicker) or a wider sheet, the binding per atom of 12 clusters of four against free atoms moved by at most 0.09 eV (2%). Heaped less flat moved by at most 0.11 eV (10% of its mean size), but for one case whose new search missed the lowest heap, by 2.0 eV.", "doubts": ["Some of these results are doubtful; see the notes after them."], "energies_eV": {"binding per atom, against lone adatoms": {"PBEsol": 0.04, "r²SCAN+rVV10": 0.05, "RPBE": 0.02}, "binding of the last atom, against a lone adatom": {"PBEsol": 0.09, "r²SCAN+rVV10": 0.1, "RPBE": 0.03}, "energy per atom over the bulk metal": {"PBEsol": -1.02, "r²SCAN+rVV10": -1.06, "RPBE": -1.36}, "binding per atom, against free atoms": {"PBEsol": 7.43, "r²SCAN+rVV10": 7.17, "RPBE": 6.19}}, "agreement_on_the_sign": {"binding per atom, against lone adatoms": "too close to tell, as a value is within 0.04 eV of zero"}, "forms_not_found": {"heaped": "Of the heaped structures that PBEsol followed, 2 became flat."}, "structures_in_PBEsol": {"surface_cell_ang": [[10.35, 0.0], [-5.17, 8.96]], "flat": {"shape": "a line", "raised_atoms": 0, "distances_between_neighbours_ang": [2.91], "each_atom's_nearest_in_the_slab_ang": ["Ti 2.47, Ti 2.52, Ti 2.54", "Ti 2.47, Ti 2.53, Ti 2.53"], "heights_over_the_clean_slab's_highest_atom_but_H_ang": [1.87, 1.87], "largest_move_of_a_slab_atom_but_H_ang": 0.05, "bader_charge_e": -2.08, "atoms'_Hirshfeld_moments_muB": [0.0, 0.0], "moment_of_the_cell_muB": 1.6, "work_function_eV": 4.42, "binding_within_the_cluster_lifted_off_and_frozen_eV": 2.49, "binding_of_that_frozen_cluster_to_the_slab_eV": 12.38, "distance_to_its_periodic_image_ang": 8.0, "atoms_from_its_middle_ang": ["Pt -1.26 -0.73 0.00", "Pt 1.26 0.73 0.00"], "nearest_slab_atoms_ang": ["Ti 2.11 -0.67 -1.85", "Ti -0.48 -2.17 -1.85", "Ti -0.45 0.77 -1.86", "Ti 2.10 2.25 -1.83", "Ti -3.01 -0.70 -1.83"]}}, "lone_adatom": {"binding_against_the_free_atom_eV": {"PBEsol": 7.39, "r²SCAN+rVV10": 7.12, "RPBE": 6.17}, "in_PBEsol": {"each_atom's_nearest_in_the_slab_ang": ["Ti 2.49, Ti 2.49, Ti 2.49"], "heights_over_the_clean_slab's_highest_atom_but_H_ang": [1.86], "largest_move_of_a_slab_atom_but_H_ang": 0.05, "bader_charge_e": -1.11, "atoms'_Hirshfeld_moments_muB": [0.0], "moment_of_the_cell_muB": 3.6, "work_function_eV": 4.47}}, "free_atom's_unpaired_electrons": {"PBEsol": 2.0, "r²SCAN+rVV10": 2.0, "RPBE": 2.0}, "bulk_metal_cohesive_energy_eV": {"PBEsol": 6.41, "r²SCAN+rVV10": 6.11, "RPBE": 4.83}, "clean_slab_in_PBEsol": {"work_function_eV": 4.6}, "notes_on_the_results": {"doubts": ["Under the lone adatom, the slab's own moment changed by -4 μB in PBEsol.", "Under the flat cluster, the slab's own moment changed by -6 μB in PBEsol.", "The program questioned the state or energy of the free atom in PBEsol (fractionally_occupied_shell).", "The clean slab is magnetic in PBEsol, r²SCAN+rVV10 and RPBE, which may be an artefact, and the energies there include whatever of that magnetism the metal quenches."]}, "run_times": ["relaxations with a learned potential, and not DFT, 5 runs (97 to 98 atoms): 1 to 9 s each on one shared H100.", "search for a cluster's structures on the learned potential PET-MAD-S v1.6.0, 2 runs (97 to 98 atoms): 153 to 348 s each on 8 vCPUs (AMD EPYC).", "search for a cluster's structures on the learned potential PET-OMat-S v1.0.0, 2 runs (97 to 98 atoms): 131 to 645 s each on 8 vCPUs (AMD EPYC).", "PBEsol points of a first look at a cluster, in the DFT code, 5 runs (97 to 98 atoms): 89 to 242 s each on 16 vCPUs (AMD EPYC, Intel Xeon).", "PBEsol points of a first look at a cluster (first steps chosen on PET-MAD-S v1.6.0, corrected to them), in the DFT code, 5 runs (97 to 98 atoms): 122 to 204 s each on 16 vCPUs (AMD EPYC, Intel Xeon).", "PBEsol points of a first look at a cluster (first steps chosen on PET-OMat-S v1.0.0, corrected to them), in the DFT code, 7 runs (97 to 98 atoms): 128 to 250 s each on 16 vCPUs (AMD EPYC, Intel Xeon).", "PBEsol points that relax a cluster, in the DFT code, 2 runs (98 atoms): 68 to 91 s each on 16 vCPUs (Intel Xeon).", "PBEsol points that relax a cluster (first steps chosen on PET-OMat-S v1.0.0, corrected to them), in the DFT code, 3 runs (97 to 98 atoms): 175 to 1,434 s each on 16 vCPUs (AMD EPYC).", "PBEsol points that relax a cluster, with the search for lower states (first steps chosen on PET-MAD-S v1.6.0, corrected to them), in the DFT code (98 atoms): 544 s on 32 vCPUs (Intel Xeon).", "PBEsol points that relax a cluster, with the search for lower states (first steps chosen on PET-OMat-S v1.0.0, corrected to them), in the DFT code, 3 runs (97 to 98 atoms): 439 to 790 s each on 32 vCPUs (AMD EPYC, Intel Xeon).", "r²SCAN+rVV10 points that relax a cluster, with the search for lower states (first steps chosen on PET-MAD-S v1.6.0, corrected to them), in the DFT code (98 atoms): 1,258 s on 32 vCPUs (AMD EPYC).", "RPBE points that relax a cluster, with the search for lower states (first steps chosen on PET-MAD-S v1.6.0, corrected to them), in the DFT code (98 atoms): 421 s on 32 vCPUs (AMD EPYC).", "PBEsol single points of a cluster lifted off its slab, with the search for lower states, in the DFT code (2 atoms): 42 s on 8 vCPUs (AMD EPYC).", "r²SCAN+rVV10 relaxation of a clean slab (96 atoms): 1,530 s on 16 vCPUs (AMD EPYC).", "PBEsol relaxation of a clean slab, 2 runs (96 atoms): 63 to 603 s each on 16 vCPUs (AMD EPYC).", "test of whether clusters break a slab's bonds, on the learned potential PET-MAD-S v1.6.0 (100 atoms): 159 s on 4 vCPUs (AMD EPYC).", "test of whether clusters break a slab's bonds, on the learned potential PET-OMat-S v1.0.0 (100 atoms): 181 s on 4 vCPUs (AMD EPYC).", "drawing of a cluster's random starts, 14 runs (97 to 102 atoms): 2 to 5 s each on 4 vCPUs (AMD EPYC, Intel Xeon).", "r²SCAN+rVV10 points that relax a cluster, with the search for lower states (first steps chosen on PET-OMat-S v1.0.0, corrected to them), in the DFT code (97 atoms): 1,212 s on 32 vCPUs (AMD EPYC).", "RPBE relaxation of a clean slab, 2 runs (96 atoms): 60 to 536 s each on 16 vCPUs (AMD EPYC).", "RPBE points that relax a cluster, with the search for lower states (first steps chosen on PET-OMat-S v1.0.0, corrected to them), in the DFT code (97 atoms): 623 s on 32 vCPUs (AMD EPYC).", "PBEsol single point of a clean slab, with the search for lower states, in the DFT code (96 atoms): 667 s on 16 vCPUs (AMD EPYC).", "PBEsol states of a free atom in the DFT code (1 atoms): 22 s on 8 vCPUs (AMD EPYC).", "PBEsol relaxation of a bulk metal in the DFT code (1 atoms): 7 s on 8 vCPUs (AMD EPYC).", "r²SCAN+rVV10 single point of a clean slab, with the search for lower states, in the DFT code (96 atoms): 1,490 s on 16 vCPUs (AMD EPYC).", "r²SCAN+rVV10 states of a free atom in the DFT code (1 atoms): 323 s on 8 vCPUs (AMD EPYC).", "r²SCAN+rVV10 relaxation of a bulk metal in the DFT code (1 atoms): 10 s on 8 vCPUs (AMD EPYC).", "RPBE single point of a clean slab, with the search for lower states, in the DFT code (96 atoms): 552 s on 16 vCPUs (AMD EPYC).", "RPBE states of a free atom in the DFT code (1 atoms): 31 s on 8 vCPUs (AMD EPYC).", "RPBE relaxation of a bulk metal in the DFT code (1 atoms): 9 s on 8 vCPUs (AMD EPYC)."]}